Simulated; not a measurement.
{"formula": "Nd2OsO5", "space_group": "I4/m", "property": "effective masses", "method": {"name": "r²SCAN without spin–orbit coupling or phonons, as the bare bands' conductivity masses, averaged over each edge's carriers at 300 K", "program": "Our DFT code and BoltzTraP2 26.3.1", "known_error": "We have no test on magnets or on bands as narrow as its holes', whose masses depend strongly on the functional, and whose real carriers often hop as small polarons."}, "notes": ["A carrier's mass is the harmonic mean over directions.", "The distance to the next band is the least at one k-point, among the states within 0.1 eV of the edge.", "Spin–orbit coupling on its heavy atoms can change the masses markedly.", "Real 4f levels, which are left out, can lie within the gap, and then take the place of a band edge.", "The moments are held in their order, which a real crystal may have lost at 300 K. Another order, even of nearly the same energy, can halve or double a heavy mass.", "Coordinates of k are in the reciprocal axes of the conventional cell.", "The remaining notes are on the crystal's structure and ground state.", "Nd is calculated as trivalent, with its 4f electrons held in the core, so their moment and levels are left out. Its PAW file is pslibrary's, regenerated with an added f projector that was set by agreement with VASP.", "The ground state's values with spin–orbit coupling are our DFT code's without it, plus the changes that VASP finds in r²SCAN, since our DFT code can't add it with our PAW files that hold 4f electrons in the core.", "The magnetic orders were compared without spin–orbit coupling, which is strong on Os, and can change which is lowest.", "r²SCAN can choose the wrong magnetic order, or give one to a crystal that really has none."], "caution": "Some of these results are doubtful; see the notes after them.", "structure": {"cell": {"a": 8.844, "c": 5.911}, "sites": [["Nd", "8h", 0.1046, 0.3196, 0], ["Os", "4e", 0, 0, 0.3153], ["O", "4d", 0, 0.5, 0.25], ["O", "16i", 0.0952, 0.8109, 0.2407]], "relaxed_in": "r²SCAN", "starting_structure": "a guess, made by putting other elements into another crystal's structure, and relaxing or resizing it with learned potentials"}, "values": {"electron_mass_mₑ": 0.95, "electron_masses_by_direction_mₑ": {"in the ab plane": 24, "along c": 0.32}, "electron_density_of_states_mass_mₑ": 4.8, "effective_density_of_conduction_states_at_300_K_per_cm3": 2.6e+20, "conduction_bottom_at": "near k = (0, 0, 0.51)", "distance_to_the_next_conduction_band_of_its_spin_eV": 0.39, "hole_mass_mₑ": 5.3, "hole_masses_by_direction_mₑ": {"in the ab plane": 5.3, "along c": 5.4}, "hole_density_of_states_mass_mₑ": 7.2, "effective_density_of_valence_states_at_300_K_per_cm3": 4.9e+20, "valence_top_at": "zone-boundary point k = (0.5, 0.5, 0)", "distance_to_the_next_valence_band_of_its_spin_eV": 0.87}, "ground_state": {"method": "r²SCAN", "program": "our DFT code", "energy_above_hull_meV_per_atom": 0, "magnetic_order_without_4f_moments": "antiferromagnetic"}, "notes_on_the_results": {"notes": ["The gap of these bands, 0.79 eV, is well under HSE06's, 1.84, so their edges may be other states than the real ones, or have other shapes.", "The remaining notes are on the crystal's structure and ground state.", "Without a U, the gap in r²SCAN of a compound with moments on an open d shell can be several times too narrow."]}, "run_times": {"this_property": ["Our DFT code, r²SCAN single point with band energies, 5 runs (16 atoms, 180 k-points, spin-polarised): from 30 s (bands at 42 k-points) to 94 s (bands at 263 k-points) on 16 vCPUs (Intel Xeon), summing to 5.9 min.", "BoltzTraP2, band interpolation and Boltzmann transport (16 atoms, 6 bands, 545 irreducible k-points): 6 s on 4 vCPUs (AMD EPYC).", "Together these used 94 vCPU-minutes."]}}